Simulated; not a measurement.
{"series": "Adsorption of AlMe2(OiPr) on β-Si₃N₄(0001)", "what_changes": "how the surface is ended", "about": "These values are gathered from the members' own records, and the series may have further members that aren't given here. A pair of members is compared in the methods that have both. The methods disagree on it if two put it in opposite orders, each by more than any stated margin, and it's otherwise too close to tell if one is within that margin. Signs are counted likewise. A percentage is null where the mean size is within the margin. Agreement between methods doesn't show that they're right.", "quantities": [{"quantity": "adsorption energy, in eV", "methods_and_checks": ["Plane-wave PAW DFT, with one adsorbate in a periodic slab's cell. A learned potential proposed the poses, r²SCAN+rVV10 relaxed the best, and the other functionals took its lowest structure, which they relaxed again on metals and left as it was elsewhere, so another form may be lower in them. Each value is for the lowest structure found in which the adsorbate stays whole, counted from the clean slab and the free adsorbate, and is negative for binding. A member that reacted in every start, or in effect in its lowest structure, is missing. Reactions weren't searched for and no barrier was calculated, so a member with no remark on a lower product may be only metastable too. Members can also differ in their cell, as each one's coverage shows, and unlike surfaces in their slab's thickness and in how fully they're ended."], "members": [{"member": "bare β-Si₃N₄(0001)", "note": "0.7 per nm²; Al bonded to the surface's N at 1.80 Å; counted from a metastable form of the clean slab; counted from the monomer, though its vapour can be largely dimers; the search also met a lower product of a reaction, at -7.99 eV in r²SCAN+rVV10; its class is unchecked against measurements", "r²SCAN+rVV10": -5.4, "rev-vdW-DF2": -4.87, "RPBE-D3": -4.61, "HSE06-D3": -5.62, "ωB97M-V": -5.51}, {"member": "β-Si₃N₄(0001) with 6.0 F and 6.0 NH per nm²", "note": "0.7 per nm²; Al bonded to the surface's F at 1.98 Å, hydrogen-bonded; counted from the monomer, though its vapour can be largely dimers; the search also met a lower product of a reaction, at -1.36 eV in r²SCAN+rVV10; its class is unchecked against measurements", "r²SCAN+rVV10": -0.97, "rev-vdW-DF2": -0.78, "RPBE-D3": -0.75, "HSE06-D3": -0.99, "ωB97M-V": -0.98}, {"member": "β-Si₃N₄(0001) with 6.0 NH₂ and 6.0 NH per nm²", "note": "0.7 per nm²; Al bonded to the surface's N at 1.99 Å, hydrogen-bonded; counted from the monomer, though its vapour can be largely dimers; its class is unchecked against measurements", "r²SCAN+rVV10": -1.84, "rev-vdW-DF2": -1.58, "RPBE-D3": -1.69, "HSE06-D3": -1.89, "ωB97M-V": -1.83}, {"member": "β-Si₃N₄(0001) with 6.0 OH and 6.0 NH per nm²", "note": "0.7 per nm²; Al bonded to the surface's O at 1.91 Å, hydrogen-bonded; counted from a metastable form of the clean slab; counted from the monomer, though its vapour can be largely dimers; its class is unchecked against measurements", "r²SCAN+rVV10": -1.72, "rev-vdW-DF2": -1.51, "RPBE-D3": -1.42, "HSE06-D3": -1.7, "ωB97M-V": -1.67}], "agreement": {"margin": 0.05, "all methods": {"on_each_member's_sign": {"agree": 4, "disagree": 0}, "on_each_pair's_order": {"agree": 6, "disagree": 0}}, "rev-vdW-DF2 against r²SCAN+rVV10": {"on_each_member's_sign": {"agree": 4, "disagree": 0}, "on_each_pair's_order": {"agree": 6, "disagree": 0}, "mean_difference": 0.298, "mean_absolute_difference_as_percent_of_the_mean_size": 12.0, "mean_absolute_difference_in_changes_between_members_as_percent_of_their_mean_size": 8.0}, "RPBE-D3 against r²SCAN+rVV10": {"on_each_member's_sign": {"agree": 4, "disagree": 0}, "on_each_pair's_order": {"agree": 6, "disagree": 0}, "mean_difference": 0.365, "mean_absolute_difference_as_percent_of_the_mean_size": 14.7, "mean_absolute_difference_in_changes_between_members_as_percent_of_their_mean_size": 14.9}, "HSE06-D3 against r²SCAN+rVV10": {"on_each_member's_sign": {"agree": 4, "disagree": 0}, "on_each_pair's_order": {"agree": 6, "disagree": 0}, "mean_difference": -0.0675, "mean_absolute_difference_as_percent_of_the_mean_size": 3.1, "mean_absolute_difference_in_changes_between_members_as_percent_of_their_mean_size": 5.6}, "ωB97M-V against r²SCAN+rVV10": {"on_each_member's_sign": {"agree": 4, "disagree": 0}, "on_each_pair's_order": {"agree": 6, "disagree": 0}, "mean_difference": -0.015, "mean_absolute_difference_as_percent_of_the_mean_size": 1.8, "mean_absolute_difference_in_changes_between_members_as_percent_of_their_mean_size": 3.7}}}]}